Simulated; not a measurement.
{"title": "Diffusion of Au through tetragonal Mo₂N, as an interstitial", "series": ["Au in conducting nitrides, between the sites", "Guests in tetragonal Mo₂N, between the sites"], "method": "Plane-wave PAW DFT in our DFT code, in a neutral periodic cell of the ideal crystal, of fixed size, at 0 K, with no zero-point energy or spin–orbit coupling. The learned potential PET-OMat-S 1.0 proposed starting structures, and gives none of the values. r²SCAN relaxed them with quicker settings: a 2×2×2 k-mesh, a smearing of 0.2 eV, coarser grids, larger cores for a host's late metals, and plane waves that fade out around 390 eV. r²SCAN's energies are single points at those structures, on a 6×6×6 mesh (interpolated from a coarser one) with that cutoff at 510 eV and a search for lower electronic and magnetic states, and are extrapolated from a smearing of 0.1 eV to none. PBEsol, RPBE and optB86b-vdW gave single points on the coarse mesh, with spin only where r²SCAN has moments and with those structures stretched to each one's own lattice, and take r²SCAN's correction for the mesh.", "search": "Since a low form had been set aside, a wider search let a displaced atom go about 5.8 Å from the guest, in place of 4.7. That one is kept, and with the quicker settings its highest saddle lay 0.33 eV lower in r²SCAN. In it the potential found 23 forms and tried 113 paths between them. Over all the searches, r²SCAN made 53 relaxations, screened the saddles that could matter by single points, and made 23 climbing-image elastic bands, from bent starts. No saddle's vibrations were calculated. The search lets the guest push out a host atom that stays near, but adds no other defect to the ideal crystal. This is diffusion through the perfect lattice, while in a real film grain boundaries are often much faster.", "definitions": "The migration barrier is the highest saddle of the lowest path found on which the guest can travel without end, over the defect's lowest form. The highest saddle over the guest's own element is the solution energy plus the barrier. The guest comes from face-centred cubic Au. A relaxation volume is by how much the defect would swell the crystal at a fixed shape (which the bulk modulus also assumes), and directions are on the conventional cell's three axes.", "known_errors": "Interstitials' barriers in compounds haven't been checked against measurements. In tests, a final mesh 1.6 times as dense moved 9 barriers by 0.01 eV on average (0.4% of their size, and 0.03 eV at most), and 21 vacancies' formation energies by 0.03 eV on average (1.4% of their size, and 0.13 eV at most). Cells of twice the size moved 14 barriers by 0.09 eV on average (3.0% of their size, and 0.39 eV at most), and 12 vacancies' formation energies by 0.07 eV on average (2.3% of their size, and 0.29 eV at most). VASP in our DFT code's place moved 7 barriers by 0.01 eV on average (0.3% of their size, and 0.02 eV at most), and 4 vacancies' formation energies by 0.01 eV on average (0.3% of their size, and 0.02 eV at most). The search can miss a lower path or form. Of 53 routes that a test searched again, twice as hard and with other potentials, 4 ended with a saddle or a resting form over 0.1 eV lower, and 2 with one that much higher, by up to 23% of the barrier. ", "doubts": ["Some of these results are doubtful; see the notes after them."], "host": {"name": "tetragonal Mo₂N", "structure": "β-Mo₂N type, which is rock salt with ordered vacancies on half the nitrogen sites", "space_group": "I4_1/amd (141)", "r²SCAN lattice constants, Å": [4.254, 4.254, 7.929], "r²SCAN bulk modulus, GPa": 318, "supercell": "96 sites, at least 11.63 Å from their images", "formation energy, eV per atom": {"r²SCAN": -0.32, "PBEsol": -0.41, "RPBE": -0.14, "optB86b-vdW": -0.39}, "r²SCAN mean Bader charges, e": {"Mo": 0.79, "N": -1.57}}, "values": {"migration barrier, eV": {"r²SCAN": 1.85, "PBEsol": 2.16, "RPBE": 1.9, "optB86b-vdW": 2.03}, "solution energy, eV": {"r²SCAN": 5.64, "PBEsol": 5.67, "RPBE": 5.33, "optB86b-vdW": 5.47}, "highest saddle over the guest's own element, eV": {"r²SCAN": 7.49, "PBEsol": 7.83, "RPBE": 7.23, "optB86b-vdW": 7.5}, "directions": "That barrier is for travel within the (0 0 1) plane or any equivalent.", "migration barrier in all three dimensions, eV": {"r²SCAN": 2.16, "PBEsol": 2.23, "RPBE": 2.01, "optB86b-vdW": 2.15}, "agreement": "r²SCAN, PBEsol, RPBE and optB86b-vdW put the migration barrier from 1.85 to 2.16 eV, a spread of 17% of r²SCAN's value."}, "rates": {"about": "Each is log₁₀ of a rate in s⁻¹, as ν exp(−E/kT) with that functional's energy. ν is 2.6 THz, the frequency in a sine-shaped well of the limiting hop's r²SCAN height, length and mass. That leaves out the entropy and the number of equivalent hops, which can add two or more decades, and an error of 0.1 eV is 0.75 decades at 400 °C.", "one interstitial's passages over the highest saddle": {"100 °C": {"r²SCAN": -12.6, "PBEsol": -16.8, "RPBE": -13.3, "optB86b-vdW": -15.0}, "400 °C": {"r²SCAN": -1.4, "PBEsol": -3.8, "RPBE": -1.8, "optB86b-vdW": -2.8}, "800 °C": {"r²SCAN": 3.7, "PBEsol": 2.2, "RPBE": 3.5, "optB86b-vdW": 2.9}}}, "the lowest form, in r²SCAN": {"form": "The guest lies off the sites, 1.88 Å from the nearest.", "guest's nearest atoms' distances, Å": {"Mo": [2.4, 2.4, 2.44, 2.44, 2.53, 2.54], "N": [2.84, 2.92, 2.92, 2.98, 2.98, 2.98, 2.98, 3.12]}, "guest's Bader charge, e": -0.81, "guest's Bader volume, Å³": 16.8, "guest's moment, μB": 0.0, "relaxation volume, Å³": 23.6, "atoms around the guest (x y z from it, Å)": "Mo 0.13 -0.38 -2.37; Mo 0.38 -0.13 2.37; Mo -2.44 -0.11 -0.04; Mo 0.11 2.44 0.04; Mo 2.53 -0.10 0.10; Mo 0.10 -2.53 -0.10; N -2.01 2.01 0.00; N -1.98 -0.13 -2.14; N 0.13 1.98 2.14; N 2.18 2.02 -0.08; N -2.02 -2.18 0.08; N 2.19 -0.11 -2.02; N 0.11 -2.19 2.02; N 2.20 -2.20 0.00"}, "the highest saddle, in r²SCAN": {"on a hop in which": "the guest moves 2.4 Å", "guest's nearest atoms' distances, Å": {"Mo": [2.34, 2.48, 2.48, 2.63, 2.71, 2.82, 2.9], "N": [2.78, 2.85]}, "guest's Bader charge, e": -0.97, "guest's Bader volume, Å³": 18.2, "guest's moment, μB": 0.0, "relaxation volume, Å³": 26.0, "atoms around the guest (x y z from it, Å)": "Mo 1.54 -1.56 0.83; Mo -2.00 1.43 0.31; Mo 0.38 1.44 -1.99; Mo -1.90 -0.97 -1.54; Mo 0.53 1.16 2.39; N -1.74 1.23 -1.78; Mo 2.53 1.17 0.45; N 0.46 -0.96 2.65; Mo -1.63 -1.06 2.15; N -1.69 1.18 2.39; Mo 2.55 -0.96 -1.59; N 2.46 1.18 -1.65; Mo 0.35 3.27 0.34; N 0.43 -3.26 0.42"}, "path": {"about": "Energies here are r²SCAN's with the quicker settings, over form A, which is the lowest with the final ones. These hops can be repeated without end, and each round advances the guest by 3.01 Å along [1 1 0] on average.", "forms": {"A": {"energy, eV": 0.0, "form": "The guest lies off the sites, 1.88 Å from the nearest."}, "B": {"energy, eV": 1.18, "form": "The guest lies off the sites, 1.78 Å from the nearest. Empty or shared sites: Mo (1.8 Å from the guest), N (2.7 Å from the guest). An atom of Mo (2.4 Å from the guest) lies off the sites, 1.95 Å from an atom of N. An atom of N (2.7 Å from the guest) lies off the sites, 1.89 Å from an atom of Mo."}, "C": {"energy, eV": 0.19, "form": "The guest lies off the sites, 1.86 Å from the nearest. Empty or shared site: N (2.7 Å from the guest). An atom of N (4.8 Å from the guest) lies off the sites, 2.06 Å from an atom of Mo."}, "D": {"energy, eV": 0.95, "form": "The guest is on a site of N, 0.35 Å from its centre. An atom of N (3.1 Å from the guest) lies off the sites, 2.08 Å from an atom of Mo."}}, "hops": [{"from": "A", "to": "B", "in which": "an atom of N moves 1.4 Å", "top, eV": 1.41}, {"from": "B", "to": "C", "in which": "an atom of N moves 2.12 Å", "top, eV": 1.67}, {"from": "C", "to": "D", "in which": "the guest moves 2.4 Å", "top, eV": 1.79}, {"from": "D", "to": "D", "in which": "the guest moves 0.59 Å", "top, eV": 1.07}, {"from": "D", "to": "C", "in which": "the guest moves 2.4 Å", "top, eV": 1.79}, {"from": "C", "to": "B", "in which": "an atom of N moves 2.12 Å", "top, eV": 1.67}, {"from": "B", "to": "A", "in which": "an atom of N moves 1.4 Å", "top, eV": 1.41}, {"from": "A", "to": "A", "in which": "an atom of Mo moves 0.54 Å", "top, eV": 0.05}]}, "notes_on_the_results": {"doubts": ["With the quicker settings the perfect supercell distorts by itself, and gains 0.18 eV. Its defects may distort it differently, so their energies are uncertain by about that much.", "In r²SCAN this ideal crystal would gain by forming vacancies at any chemical potentials, so a real one probably differs from it, and nothing is given for an equilibrium.", "With the highest saddle the whole cell distorts (its far half by 0.10 Å), so that energy may depend much on the cell's size."]}, "run_times": ["r²SCAN relaxation of the perfect supercell, in our DFT code (96 atoms): 57 s on 16 vCPUs (AMD EPYC).", "r²SCAN single points at the full cutoff, on the fine mesh with a search for lower electronic states, and on the coarse mesh, in our DFT code, 5 runs (96 to 97 atoms): 766 to 1,716 s each on 16 vCPUs (AMD EPYC, Intel Xeon).", "single points in PBEsol, RPBE, optB86b-vdW, in our DFT code, 2 runs (96 to 97 atoms): 130 to 562 s each on 8 vCPUs (AMD EPYC).", "relaxations of a reference crystal or molecule in each functional, in our DFT code, 8 runs (1 to 6 atoms): 6 to 93 s each on 8 vCPUs (AMD EPYC, Intel Xeon).", "a search for forms and paths with the learned potential PET-OMat-S 1.0, which only proposes structures, 2 runs (97 atoms): 1,244 to 1,795 s each on 8 vCPUs (AMD EPYC, Intel Xeon).", "a stretch of the search for the lowest path, which is many r²SCAN relaxations and elastic bands, in our DFT code, 5 runs (97 atoms): 1,076 to 2,928 s each on 16 vCPUs (AMD EPYC, Intel Xeon)."]}